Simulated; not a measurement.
{"series": "Pd in place of Co at the dislocations of Co", "what_changes": "the dislocation", "about": "These values are gathered from the members' own records, and the series may have further members that aren't given here. A pair of members is compared in the methods that have both. The methods disagree on it if two put it in opposite orders, each by more than any stated margin, and it's otherwise too close to tell if one is within that margin. Signs are counted likewise. A percentage is null where the mean size is within the margin. Agreement between methods doesn't show that they're right.", "quantities": [{"quantity": "the binding energy at the best place found, in eV (positive for attraction)", "methods_and_checks": ["Plane-wave PAW DFT, on periodic arrays of dislocations 1 to 4 nm apart. PBEsol relaxed the structures, or RPBE those of Fe, Co and Ni, and the other methods are single points. This kind of calculation narrowly missed its check against measurements. r²SCAN gave 9 of 13 bindings within a factor of 1.5 (median error 18%), while H in Al, N in Fe, O in Ta and Ag in Al were 36 to 70% too weak. Differences between like cases had 13 of 16 signs right, but a median error of 53%, where 50% was allowed. That covers only the hosts Al, Fe, Ni, Cu, Ag, Ta and W."], "members": [{"member": "basal ⟨a⟩ edge dislocation", "note": "Its record lists doubts."}, {"member": "prismatic ⟨a⟩ edge dislocation", "note": "Its record lists doubts.", "r²SCAN": 1.0}]}]}